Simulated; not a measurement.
{"formula": "ZrO(SO4)", "space_group": "Pnma", "property": "elastic stiffness", "method": {"name": "r²SCAN, from the stresses under small strains with the atoms relaxed, at 0 K", "program": "dft", "known_error": "In our tests of r²SCAN on semiconductors and insulators without moments, the bulk modulus was typically 6% from the measured one (167 crystals), and the shear modulus 4%, mostly too high (57)."}, "notes": ["The remaining notes are on the crystal's structure and ground state.", "The gap in r²SCAN is typically 20 to 30% too narrow, by our tests."], "caution": "Some of these results are doubtful; see the notes after them.", "structure": {"cell": {"a": 11.675, "b": 5.563, "c": 6.964}, "sites": [["Zr", "4c", 0.0607, 0.25, 0.1618], ["S", "4c", 0.3462, 0.25, 0.9733], ["O", "4a", 0, 0, 0], ["O", "4c", 0.2253, 0.25, 0.0348], ["O", "4c", 0.4182, 0.25, 0.1476], ["O", "8d", 0.1318, 0.532, 0.3618]], "relaxed_in": "r²SCAN", "starting_structure": "a guess, made by putting other elements into another crystal's structure, and relaxing or resizing it with learned potentials"}, "values": {"bulk_modulus_GPa": null, "shear_modulus_GPa": null, "young_modulus_GPa": null, "poisson_ratio": null, "elastically_stable": null, "elastic_constants_GPa": null, "density_g_per_cm3": 2.99}, "ground_state": {"method": "r²SCAN", "program": "dft", "energy_above_hull_meV_per_atom": 4, "magnetic_order": "none"}, "notes_on_the_results": {"notes": ["A strain of about 1% moves atoms by up to 0.19 Å, too far for the stresses to be taken as linear in it, so there are no reliable elastic constants. The crystal is very soft along that motion, or unstable. Atoms of the site O3, counting that element's sites in the structure's order, move furthest, one of them roughly along [10−1], under the strain ε₂ = −1%, ε₅ = +1.5% (x along a and y in the plane of a and b).", "A linear fit to the stresses all the same gives, in GPa, C₁₁ = 183, C₁₂ = 62.4, C₁₃ = 83.1, C₂₂ = 125, C₂₃ = 59.3, C₃₃ = 130, C₄₄ = 49.2, C₅₅ = 24.7, C₆₆ = 23.9 (atoms relaxed under strains of about 1%, x along a and y in the plane of a and b). Hill's mean of those gives a bulk modulus of 92.0 GPa and a shear modulus of 33.5 GPa. These numbers may be far off, and don't count as results."]}, "run_times": {"this_property": ["r²SCAN relaxation in a fixed cell for the elastic constants, 6 runs (28 atoms, 48 k-points): from 16 s (6 steps) to 64 s (8 steps) on 16 vCPUs, summing to 4.1 min."]}}